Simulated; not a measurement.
{"property": "local vibrational modes of a defect", "host": "quartz-type GeO₂", "formula": "GeO2", "defect": "an interstitial H", "symbol": "H_i", "charge": "+1", "space_group_of_the_host": "P3_121", "series": ["Local modes of an interstitial atom in quartz-type GeO₂", "Local modes of H_i in quartz-type GeO₂, by charge", "Local modes of H_i(+1) across hosts"], "method": "Every value is calculated by DFT, and not measured, in the plane-wave PAW program VASP 6.6.1, and is in the meta-GGA r²SCAN unless it's under another method's name. The cell has 72 sites, on the lattice of r²SCAN in our DFT code, with one mean-value k-point, a cutoff of 500 eV and the PAW files Ge_d, H_GW and O_GW_new. Its charge has a uniform background, and its forces no correction for that. Each run began with a rough one in PBEsol, from neutral atoms, whose mismatch in charge can set off a BRMIX warning there. The form and spin that it starts from were the lowest at this charge in HSE06, in a search of many sites, shapes and spins in our DFT code, on an earlier build, in which this charge is stable for some Fermi levels. That leaves out states whose carrier spreads into the host's bands. Such a search misses a lower form in about 4% of cases. r²SCAN relaxed that start, and moved the light atom (H#1) by ±0.02 Å along three axes. The other force constants began as the perfect supercell's in r²SCAN, with guessed springs for new bonds. Those that a local mode needs were then calculated, by further moves along it, until at least 95% of it lay along calculated moves. That analysis is by our own code. To compare methods, the screened hybrid HSE06 and the GGAs PBEsol and RPBE were each set to relax the defect in that cell, and to move it there along the highest of those modes, up to three (only the highest of a degenerate set), allowing for a small change in their shape. All keep that one lattice. Each method's own would change its values. A stretch's anharmonic levels solve Schrödinger's equation on r²SCAN's curve along that mode alone. That leaves out its coupling to bends, rotation and the neighbours' own motion, which matters most for H between two atoms or in a strong hydrogen bond. There is no dispersion term, spin–orbit coupling, temperature or zero-point expansion of the lattice.", "lab_check": "For modes of H, r²SCAN passed a check against 43 measured lines, mostly stretches, in Si, Ge, III–V and II–VI compounds and oxides. Taking the anharmonic fundamental where one is given, it was 3.3% off on average and 12% at worst, and its changes between defects in one host were 15% off, with the right sign in all 61 that were over 3%. Ten of those stretches have only a harmonic value, which was 5% too high on average. With the same anharmonic shifts, HSE06 was about 4% off (mostly too high), PBEsol 6% (mostly too low) and RPBE 3%. Over both H and heavier atoms, 45 isotope shifts were 4.6% off. Most of the measured lines were read in abstracts, reviews and tables, and no mode in a gap of the host's bands was among them.", "known_error": "In 95 defects in oxides, nitrides and other crystals with wide gaps, a cell of about twice this size changed local modes by 0.5% on average and 2.6% at most, but for one that relaxed otherwise. A 2×2×2 k-mesh changed those of about 120 defects by 0.2% on average and 3% at most. Harder PAW files at 950 eV changed 115 defects' modes by 0.5% on average and 7% at most. Moving every atom changed three defects' by at most 0.2%. A mode near a band's edge can count as local in one cell and not in another, and one can be missed if it's weakly localised, above all in a gap, or if it lies mostly on a displaced neighbour. Under 1,000 cm⁻¹ HSE06's values, which come from its forces, are now and then rough. ", "definitions": "A local mode here lies outside the perfect crystal's phonon bands (over 1% above their top, or in a gap and 2.5% clear of them), and has at least 30% of its kinetic energy on the light atoms and their neighbours. The defect's other atoms may have modes of their own, which are given apart, and only where they were calculated and lie over 2% above the bands. The point group is that of the atoms within about 3 Å of the defect, to 0.05 Å. Modes that it makes degenerate are given as one, at their mean, since the cell's shape and its k-points can split them, and can lower the point group too. Wavenumbers are harmonic unless they're called anharmonic, and are for each element's commonest isotope. Whether a mode shows in infrared absorption or Raman scattering isn't calculated. A light atom's force constants and own wavenumbers are with every other atom held, along its three principal axes, and aren't lines of a spectrum. Its quartiles are those of the wavenumbers among which its kinetic energy along that axis is shared once all atoms move. Inside the host's bands these are rough, since they rest mostly on the perfect crystal's force constants, and are no sharp lines. A small v is a vacancy.", "notes": ["The perfect host's force constants were calculated with the PAW file Ge_d_GW in place of Ge_d."], "structure_in_r²SCAN": {"shape": "One H lies between the sites, with 1 O at 0.99 Å.", "point_group": "C1", "atoms_Å": {"H#1": "0.000 0.000 0.000", "O#2": "0.859 0.473 0.162", "O#3": "-1.728 -0.926 -0.392"}, "largest_force_left_eV/Å": 0.007}, "electrons_in_r²SCAN": {"net_spin_μB": 0, "least_gap_within_one_spin_at_the_k_point_eV": 4.48, "energies_of_other_net_spins_above_it_unrelaxed_eV": {"2 μB": 4.48}}, "top_of_the_host's_phonon_bands_in_r²SCAN": "985 cm⁻¹, from the force constants of a perfect cell of 126 sites. Those lack the long-range field of the longest longitudinal optical waves, which may lie higher, or in a gap. Without that field a gap among the optical bands can also close, and a mode in it then isn't listed.", "local_modes": [{"r²SCAN_wavenumber_cm⁻¹": 3266, "degeneracy": 1, "lies": "232% above the host's phonon bands", "motion": "It mainly stretches O#2–H#1.", "shares_of_its_kinetic_energy": {"H#1": 0.94, "O#2": 0.06}, "moves_for_a_longest_of_1": {"H#1": "-0.87 -0.47 -0.15", "O#2": "0.06 0.03 0.01"}, "changes_of_bonds_with_those_moves": {"H#1–O#2": 1.06}, "direction_of_H#1's_move": "81° from the c axis", "isotopes_in_r²SCAN": [{"change": "D in place of H at H#1", "wavenumber_cm⁻¹": 2382, "shift_cm⁻¹": -884.7, "ratio_of_H's_to_D's": 1.371}, {"change": "¹⁸O in place of ¹⁶O at O#2", "wavenumber_cm⁻¹": 3255, "shift_cm⁻¹": -11.2}], "anharmonic_in_r²SCAN": {"fundamental_cm⁻¹": "not given, as the stretch pulls on the neighbours too hard for one coordinate to describe it, which makes its harmonic value rough too", "change_in_O#2–H#1_in_Å_and_energy_in_eV": ["-0.266 2.836", "-0.133 0.470", "0.000 0.000", "0.133 0.232", "0.266 0.656", "0.398 1.033", "0.531 1.267", "0.664 1.333"], "notes": ["The curve turns down again within its points, towards a second well."]}, "by_method_cm⁻¹": {"r²SCAN": 3266, "HSE06": 3357, "PBEsol": 2866, "RPBE": 3216}, "methods'_range_as_%_of_their_mean": 15.5}, {"r²SCAN_wavenumber_cm⁻¹": 1241, "degeneracy": 1, "lies": "26% above the host's phonon bands", "motion": "H#1 moves across its bond to O#2: a bend, or wag.", "shares_of_its_kinetic_energy": {"H#1": 0.91, "O#2": 0.08}, "moves_for_a_longest_of_1": {"H#1": "0.31 -0.76 0.57", "O#2": "-0.02 0.06 -0.04"}, "direction_of_H#1's_move": "55° from the c axis", "isotopes_in_r²SCAN": [{"change": "D in place of H at H#1", "no_value": "It then mixes with other modes, or no longer counts as local."}, {"change": "¹⁸O in place of ¹⁶O at O#2", "wavenumber_cm⁻¹": 1236, "shift_cm⁻¹": -5.4}], "by_method_cm⁻¹": {"r²SCAN": 1241, "HSE06": 1269, "PBEsol": 1244, "RPBE": 1219}, "methods'_range_as_%_of_their_mean": 4.1}, {"r²SCAN_wavenumber_cm⁻¹": 691, "degeneracy": 1, "lies": "in the gap between the host's phonon bands, from 613 to 855 cm⁻¹", "motion": "H#1 moves across its bond to O#2: a bend, or wag.", "shares_of_its_kinetic_energy": {"H#1": 0.79, "O#2": 0.08, "O#3": 0.04}, "moves_for_a_longest_of_1": {"H#1": "0.45 -0.44 -0.78", "O#2": "0.05 0.03 0.06", "O#3": "0.03 -0.04 -0.03"}, "direction_of_H#1's_move": "39° from the c axis", "isotopes_in_r²SCAN": [{"change": "D in place of H at H#1", "no_value": "It then mixes with other modes, or no longer counts as local."}, {"change": "¹⁸O in place of ¹⁶O at O#2", "wavenumber_cm⁻¹": 688, "shift_cm⁻¹": -3.0}], "by_method_cm⁻¹": {"r²SCAN": 691, "HSE06": 704, "PBEsol": 761, "RPBE": 696}, "methods'_range_as_%_of_their_mean": 9.8}], "light_atoms_in_r²SCAN": [{"atom": "H#1", "neighbours_Å": {"O#2": 0.994}, "nearest_N_O_or_F_that_it_faces": "O#3, at 2.00 Å from it and 2.99 Å from O#2, with an angle of 178° at the H", "principal_axes": [{"axis": "-0.87 -0.47 -0.15", "force_constant_eV/Å²": 37.1, "own_wavenumber_cm⁻¹": 3165, "quartiles_cm⁻¹": [3270, 3270, 3270]}, {"axis": "0.31 -0.76 0.57", "force_constant_eV/Å²": 5.32, "own_wavenumber_cm⁻¹": 1198, "quartiles_cm⁻¹": [1240, 1240, 1240]}, {"axis": "-0.38 0.45 0.81", "force_constant_eV/Å²": 1.64, "own_wavenumber_cm⁻¹": 665, "quartiles_cm⁻¹": [690, 690, 690]}], "harmonic_zero_point_energy_saved_by_D_meV": 89}], "bonds_by_method_Å": {"H#1–O#2": {"r²SCAN": 0.994, "HSE06": 0.988, "PBEsol": 1.023, "RPBE": 0.998}, "H#1···O#3": {"r²SCAN": 1.999, "HSE06": 2.002, "PBEsol": 1.812, "RPBE": 1.999}}, "host_crystal": {"primitive_cell_Å": ["4.9873 0.0000 0.0000", "-2.4936 4.3191 0.0000", "0.0000 0.0000 5.6746"], "supercell_matrices": {"72 sites": [[-1, -2, -1], [1, 2, -1], [2, 0, 1]]}}, "run_times": ["r²SCAN relaxation, force constants and local modes, in VASP, in the small cell (73 atoms): 4,846 s on 16 vCPUs (Intel Xeon).", "HSE06 relaxation and displacements, in VASP, in the small cell (73 atoms): 3,887 s on 32 vCPUs (Intel Xeon).", "PBEsol relaxation and displacements, in VASP, in the small cell (73 atoms): 839 s on 16 vCPUs (AMD EPYC).", "RPBE relaxation and displacements, in VASP, in the small cell (73 atoms): 626 s on 16 vCPUs (Intel Xeon).", "r²SCAN single point at another spin, in VASP, in the small cell (73 atoms): 250 s on 16 vCPUs (AMD EPYC)."]}